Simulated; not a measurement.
{"formula": "Mg2B25", "space_group": "P-4n2", "property": "phonon spectrum", "method": {"name": "harmonic phonons by finite displacements in r²SCAN", "program": "The DFT code for the forces and phonopy 4.13 for the interpolation, with our own scripts for the force constants and sums", "known_error": "In our tests on crystals that r²SCAN makes magnetic metals, the highest optical frequency at Γ, without any longitudinal shift, was typically 4% from the measured one and at worst 19% (12 crystals), but it gave a stable ferromagnet (hcp Co) a large imaginary mode in two programs."}, "notes": ["The force constants are from frozen waves at 6 distinct wavevectors, on a superlattice that is at least 10 Å across.", "The electrons are smeared by 0.15 eV, which weakens any anomaly that comes from the Fermi surface.", "The sums over the modes are given whether or not the crystal survives to each temperature, and leave out anharmonicity, thermal expansion, the electrons' part and the spins' part.", "The k-points can move a metal's low modes far: in our tests a denser mesh raised one by half in one metal, and made a large imaginary one real in another.", "The spectrum is that of this magnetic state, and weak moments that the real metal lacks could hide an instability.", "An instability that the Fermi surface causes between the calculated wavevectors could be missed, as could a weak one to a uniform strain.", "The Debye temperature is that of a Debye spectrum with the same mean frequency, and can lie far from the usual one, which rests on the sound waves.", "The dispersion's lines are in the reciprocal axes of the conventional cell, and run from Γ up to the wave that doubles the primitive cell. A point with * is interpolated, which is least sure for the lowest branches, and can make a real mode imaginary. Only the lowest and the highest modes are listed, and … stands for the rest.", "The remaining notes are on the crystal's structure and ground state.", "r²SCAN can give a metal moments that are too large, or that the real one lacks, and can choose the wrong order."], "caution": "Some of these results are doubtful; see the notes after them.", "structure": {"cell": {"a": 9.063, "c": 5.051}, "sites": [["Mg", "2a", 0, 0, 0], ["Mg", "2c", 0, 0.5, 0.25], ["B", "2b", 0, 0, 0.5], ["B", "8i", 0.0773, 0.2407, 0.9149], ["B", "8i", 0.0807, 0.3264, 0.5983], ["B", "8i", 0.0921, 0.7694, 0.0878], ["B", "8i", 0.0997, 0.6921, 0.4154], ["B", "8i", 0.1211, 0.1343, 0.619], ["B", "8i", 0.2371, 0.2527, 0.4156]], "relaxed_in": "r²SCAN", "starting_structure": "a guess, made by putting other elements into another crystal's structure, and relaxing or resizing it with learned potentials"}, "values": {"has_imaginary_modes": false, "highest_frequency_cm-1": 1123, "optical_frequencies_at_gamma_cm-1": [139, 139, 183, 190, 205, 207, 240, 240, 257, 305, 313, 313, 316, 316, 377, 378, 378, 384, 384, 390, 398, 405, 411, 431, 432, 432, 460, 460, 462, 476, 496, 496, 497, 508, 518, 520, 520, 523, 524, 535, 536, 536, 538, 544, 544, 548, 555, 555, 558, 572, 572, 578, 580, 583, 587, 587, 590, 600, 604, 604, 607, 607, 620, 620, 641, 644, 644, 650, 654, 654, 659, 682, 682, 683, 688, 690, 691, 691, 700, 700, 706, 713, 713, 715, 722, 723, 723, 737, 737, 738, 740, 740, 740, 754, 754, 757, 757, 766, 771, 771, 771, 771, 779, 782, 788, 788, 788, 790, 791, 791, 791, 807, 811, 820, 820, 823, 831, 837, 845, 850, 852, 852, 856, 864, 864, 865, 865, 870, 875, 875, 883, 887, 899, 905, 916, 916, 919, 919, 923, 938, 940, 961, 961, 973, 985, 989, 989, 993, 1000, 1000, 1001, 1001, 1004, 1005, 1014, 1089, 1098, 1098, 1111], "frequencies_at_zone_boundary_cm-1": {"Z": [119, 119, 190, 190, 211, 211, 240, 240, 241, 241, 321, 321, 345, 345, 355, 355, 359, 359, 366, 366, 379, 379, 391, 391, 394, 394, 410, 410, 419, 419, 422, 422, 444, 444, 457, 457, 489, 489, 505, 505, 528, 528, 532, 532, 546, 546, 554, 554, 556, 556, 580, 580, 584, 584, 589, 589, 591, 591, 598, 598, 604, 604, 620, 620, 631, 631, 632, 632, 637, 637, 642, 642, 666, 666, 666, 666, 667, 667, 676, 676, 680, 680, 696, 696, 702, 702, 720, 720, 722, 722, 723, 723, 731, 731, 742, 742, 743, 743, 753, 753, 766, 766, 772, 772, 774, 774, 782, 782, 789, 789, 798, 798, 799, 799, 817, 817, 830, 830, 836, 836, 842, 842, 844, 844, 863, 863, 864, 864, 871, 871, 874, 874, 885, 885, 891, 891, 908, 908, 915, 915, 916, 916, 956, 956, 973, 973, 976, 976, 980, 980, 986, 986, 992, 992, 999, 999, 1003, 1003, 1119, 1119, 1121, 1121], "R": [123, 123, 193, 193, 204, 204, 271, 271, 273, 273, 290, 290, 322, 322, 339, 339, 358, 358, 370, 370, 388, 388, 392, 392, 395, 395, 411, 411, 419, 419, 436, 436, 455, 455, 464, 464, 486, 486, 512, 512, 526, 526, 530, 530, 543, 543, 548, 548, 555, 555, 572, 572, 576, 576, 579, 579, 588, 588, 596, 596, 607, 607, 612, 612, 626, 626, 629, 629, 642, 642, 647, 647, 656, 656, 662, 662, 677, 677, 682, 682, 693, 693, 700, 700, 705, 705, 712, 712, 726, 726, 731, 731, 735, 735, 742, 742, 742, 742, 753, 753, 765, 765, 769, 769, 777, 777, 778, 778, 791, 791, 797, 797, 803, 803, 820, 820, 825, 825, 835, 835, 843, 843, 848, 848, 861, 861, 864, 864, 868, 868, 878, 878, 881, 881, 890, 890, 905, 905, 912, 912, 923, 923, 956, 956, 970, 970, 977, 977, 980, 980, 985, 985, 993, 993, 997, 997, 1004, 1004, 1119, 1119, 1121, 1121], "A": [125, 126, 187, 195, 200, 200, 259, 259, 273, 292, 292, 323, 326, 326, 334, 341, 345, 353, 361, 361, 376, 378, 396, 398, 398, 406, 406, 427, 430, 430, 433, 444, 456, 456, 462, 489, 489, 500, 506, 512, 512, 518, 527, 535, 535, 542, 542, 546, 555, 557, 557, 557, 560, 570, 577, 577, 577, 584, 593, 603, 603, 614, 614, 615, 615, 619, 627, 628, 636, 636, 637, 649, 649, 651, 666, 666, 679, 682, 690, 694, 694, 706, 713, 714, 714, 714, 719, 719, 720, 729, 730, 730, 732, 735, 738, 738, 738, 748, 752, 756, 759, 759, 766, 767, 774, 774, 781, 790, 790, 793, 794, 801, 804, 810, 810, 818, 818, 836, 836, 838, 838, 839, 851, 852, 852, 856, 865, 868, 868, 868, 871, 879, 879, 882, 885, 888, 908, 908, 914, 917, 917, 917, 961, 961, 962, 973, 974, 976, 984, 984, 984, 986, 988, 988, 997, 997, 1003, 1006, 1118, 1118, 1120, 1123], "X": [126, 126, 145, 145, 171, 171, 194, 194, 211, 211, 258, 258, 283, 283, 315, 315, 334, 334, 355, 355, 374, 374, 396, 396, 408, 408, 449, 449, 455, 455, 462, 462, 486, 486, 495, 495, 511, 511, 518, 518, 527, 527, 532, 532, 536, 536, 544, 544, 556, 556, 562, 562, 570, 570, 579, 579, 582, 582, 587, 587, 599, 599, 607, 607, 622, 622, 625, 625, 631, 631, 640, 640, 668, 668, 672, 672, 684, 684, 694, 694, 694, 694, 712, 712, 722, 722, 725, 725, 728, 728, 733, 733, 740, 740, 744, 744, 751, 751, 758, 758, 764, 764, 768, 768, 774, 774, 780, 780, 788, 788, 791, 791, 796, 796, 809, 809, 816, 816, 829, 829, 840, 840, 848, 848, 860, 860, 866, 866, 868, 868, 875, 875, 876, 876, 884, 884, 905, 905, 919, 919, 926, 926, 943, 943, 958, 958, 979, 979, 990, 990, 994, 994, 1001, 1001, 1003, 1003, 1009, 1009, 1093, 1093, 1105, 1105], "M": [133, 133, 158, 158, 183, 183, 208, 208, 241, 241, 252, 252, 271, 271, 311, 311, 338, 338, 358, 358, 373, 373, 378, 378, 415, 415, 448, 448, 454, 454, 472, 472, 479, 479, 490, 490, 491, 491, 496, 496, 518, 518, 542, 542, 546, 546, 548, 548, 550, 550, 564, 564, 568, 568, 573, 573, 594, 594, 601, 601, 605, 605, 609, 609, 612, 612, 624, 624, 632, 632, 638, 638, 655, 655, 670, 670, 682, 682, 700, 700, 709, 709, 715, 715, 722, 722, 726, 726, 728, 728, 731, 731, 741, 741, 744, 744, 753, 753, 757, 757, 762, 762, 765, 765, 770, 770, 779, 779, 784, 784, 794, 794, 808, 808, 814, 814, 814, 814, 822, 822, 841, 841, 843, 843, 854, 854, 865, 865, 872, 872, 873, 873, 876, 876, 892, 892, 902, 902, 912, 912, 926, 926, 948, 948, 956, 956, 981, 981, 985, 985, 997, 997, 1000, 1000, 1004, 1004, 1008, 1008, 1097, 1097, 1101, 1101]}, "dispersion_cm-1": {"(ζ, 0, 0)": {"ζ = 0": [0, 0, 0, 139, 139, 183, 190, 205, 207, 239, 239, 257, 305, 313, 313, 316, 316, 377, 378, 378, 384, 384, 390, "…", 1005, 1014, 1089, 1098, 1098, 1111], "ζ = 1/4*": [74, 81, 122, 140, 144, 185, 188, 197, 209, 229, 241, 254, 299, 302, 312, "…", 1013, 1090, 1097, 1100, 1110], "ζ = 1/2": [126, 126, 145, 145, 171, 171, 194, 194, 211, 211, 258, 258, 283, 283, 315, 315, 334, 334, 355, 355, 374, 374, 396, 396, 408, 408, 449, 449, 455, 455, "…", 1001, 1001, 1003, 1003, 1009, 1009, 1093, 1093, 1105, 1105]}, "(ζ, ζ, 0)": {"ζ = 0": [0, 0, 0, 139, 139, 183, 190, 205, 207, 239, 239, 257, 305, 313, 313, 316, 316, 377, 378, 378, 384, 384, 390, "…", 1005, 1014, 1089, 1098, 1098, 1111], "ζ = 1/4*": [101, 108, 136, 148, 170, 186, 190, 196, 212, 236, 241, 252, 267, 299, 320, "…", 1011, 1092, 1097, 1100, 1108], "ζ = 1/2": [133, 133, 158, 158, 183, 183, 208, 208, 241, 241, 252, 252, 271, 271, 311, 311, 338, 338, 358, 358, 373, 373, 378, 378, 415, 415, 448, 448, 454, 454, "…", 1000, 1000, 1004, 1004, 1008, 1008, 1097, 1097, 1101, 1101]}, "(0, 0, ζ)": {"ζ = 0": [0, 0, 0, 139, 139, 183, 190, 205, 207, 239, 239, 257, 305, 313, 313, 316, 316, 377, 378, 378, 384, 384, 390, "…", 1005, 1014, 1089, 1098, 1098, 1111], "ζ = 1/4*": [114, 114, 150, 150, 183, 187, 195, 208, 247, 290, 290, 295, 303, 303, 326, 326, 333, 337, 363, 363, 377, 377, "…", 1002, 1007, 1104, 1109, 1109, 1119], "ζ = 1/2": [119, 119, 190, 190, 211, 211, 240, 240, 241, 241, 321, 321, 345, 345, 355, 355, 359, 359, 366, 366, 379, 379, 391, 391, 394, 394, 410, 410, 419, 419, "…", 992, 992, 999, 999, 1003, 1003, 1119, 1119, 1121, 1121]}}, "density_of_states": {"bin_width_cm-1": 100, "percent_of_modes": [0, 4, 4, 7, 8, 14, 14, 19, 14, 11, 3, 2]}, "mean_frequency_cm-1": 667, "mean_frequency_by_element_cm-1": {"Mg": 305, "B": 696}, "debye_temperature_of_the_mean_frequency_K": 1279, "widest_gap_cm-1": 75, "branch_groups": [{"branches": 142, "range_cm-1": [0, 927], "kinetic_energy_percent": {"B": 92}}, {"branches": 16, "range_cm-1": [938, 1014], "kinetic_energy_percent": {"B": 99}}, {"branches": 4, "range_cm-1": [1089, 1123], "kinetic_energy_percent": {"B": 100}}], "zero_point_energy_meV_per_atom": 124.0, "vibrational_free_energy_meV_per_atom": {"50 K": 124, "100 K": 124, "200 K": 122, "298 K": 117, "600 K": 78, "1000 K": -21}, "vibrational_entropy_J_per_K_mol_atoms": {"50 K": 0.1, "100 K": 0.6, "200 K": 3.0, "298 K": 6.6, "600 K": 18.0, "1000 K": 29.0}, "isochoric_heat_capacity_J_per_K_mol_atoms": {"50 K": 0.3, "100 K": 1.5, "200 K": 6.5, "298 K": 11.7, "600 K": 20.0, "1000 K": 22.9}, "isochoric_specific_heat_at_298_K_J_per_g_K": 0.992, "mean_on_site_force_constant_N_per_m": {"Mg": 177, "B": 336}, "rms_displacement_along_one_axis_at_298_K_Å": {"Mg": 0.084, "B": 0.058}, "rms_displacement_along_one_axis_at_0_K_Å": {"Mg": 0.054, "B": 0.051}, "rms_displacement_by_axis_at_298_K_Å": {"Mg": {"c": 0.09, "perpendicular to c": 0.081}, "B": {"c": 0.059, "perpendicular to c": 0.057}}}, "ground_state": {"method": "r²SCAN", "program": "dft", "energy_above_hull_meV_per_atom": 0, "magnetic_order": "ferromagnetic", "kind_of_order_is_decided_in_this_method": false}, "notes_on_the_results": {"notes": ["The zone's boundary is listed only where a wave doubles the cell. The softest mode there has 88% of its kinetic energy on Mg and 12% on B, and moves the atoms mostly perpendicular to c. Mg moves furthest.", "It's calculated as a metal, without LO–TO splitting, so if the real crystal has a gap, the top of each band of modes may be too low.", "The forces are those of its calculated ferromagnetic order at 0 K.", "The remaining notes are on the crystal's structure and ground state.", "The magnetic order is undecided, since a rougher run with opposed spins, which are slight within the atomic spheres, ended near or below parallel spins and wasn't followed up."]}, "run_times": {"this_property": ["r²SCAN single point, 190 runs (spin-polarised): from 45 s (54 atoms, 96 k-points) to 5.2 min (108 atoms, 48 k-points) on 16 vCPUs, summing to 6.2 h.", "phonopy, phonon spectrum and thermal properties from given force constants (54 atoms): 3 s on 4 vCPUs (AMD EPYC).", "phonopy, phonon density of states from given force constants (54 atoms): 2 s on 4 vCPUs (AMD EPYC).", "phonopy, phonon dispersion from given force constants (54 atoms): 2 s on 4 vCPUs (AMD EPYC).", "Together these used 99 vCPU-hours."]}}